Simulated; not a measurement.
{"material": "Fm-3m VH₂(111) on Cmcm AgCuS(001)", "family": "metals on semiconductors and insulators", "design": {"substrate": "AgCuS", "film": "VH2", "fit": 1}, "method": "One abrupt interface between two stoichiometric slabs in vacuum, at 0 K, with the film strained to the substrate. Indices are on the axes of each space group's standard setting. Each crystal was relaxed beforehand in r²SCAN+rVV10 in VASP. The learned potential PET-MAD ranked its faces and endings, and with D3 chose the arrangement, and but for magnetic metals and some other magnets set the film's thinning and inner displacements and each slab's far face, which DFT holds as they are. r²SCAN+rVV10 in our DFT code (PAW, 480 eV, dipole correction) relaxed up to 6 Å on each side of the interface, and the same atoms of each slab alone, for up to three pairs of endings. The values are those of the pair with the highest work of separation less the cost of its two cuts, which is the potential's less what the bare slabs gain in DFT. Band edges are those of the unstrained bulk crystals in HSE06, plus any spin–orbit shift from r²SCAN in VASP, lined up by the atoms' potentials in each slab's middle, and followed to the interface along any field there.", "check_against_measurements": {"summary": "The barriers were compared with published measurements on 249 pairs, whatever face was measured and with a pair's two barriers related by its measured gap, and were 0.45 eV off for electrons and 0.53 for holes (root mean square), with the largest misses on wide gaps. Their differences between two substrates under one metal beat predicting none, though for electrons only narrowly without the gaps of over 5 eV, but those between two metals on one substrate didn't: they were 0.44 eV off against 0.38, though 70% of those measured at 0.2 eV or more had the right sign. The works were compared with those of 62 pairs, mostly from liquid drops on ceramics or glass and then raised by 28% (the median by which the solid metals' calculated surface energies exceed their liquids' measured surface tensions), and were 0.76 J/m² too high on average, most of all on nitrides, SiC and diamond, and their differences were worse than predicting none (1.04 against 0.54 J/m²). The dipole is unchecked. Where two metals' barriers were calculated to differ by 0.65 eV or more, the measured difference was typically a third of that, so a ranking of metals is the calculation's, and may not hold in real contacts. The 25 electron barriers that were calculated at 0.6 eV or less, with 1.5 eV or more for holes, were 0.5 eV too low on average. About a fifth of the library was added after this comparison: most of its magnets, ordered alloys and semimetals, every crystal of over 24 atoms, and those with Pr, Nd or a noble gas. Eleven electron barriers with those metals, seven of them Cr's, were then 0.77 eV off, or 0.43 without Cr on BN, which was 2.2 eV too low. Three more were stopped unfinished.", "properties": {"electron barrier": {"bar": "missed, with an error in a change of substrate of 0.63 eV, against a bar of 0.40 and 1.31 for predicting no change", "least_change_taken_as_resolved": "0.65 eV"}, "hole barrier": {"bar": "missed, with an error in a change of substrate of 0.80 eV, against a bar of 0.40 and 1.71 for predicting no change", "least_change_taken_as_resolved": "0.8 eV"}}, "failed": {"a barrier's change between two metals on one substrate": "an error of 0.44 eV, against a bar of 0.40 and 0.38 for predicting no change", "work of separation": "an error in a change of 1.04 J/m², against a bar of 0.45 and 0.54 for predicting no change"}}, "known_limit": "Against measurements of liquid metals on crystals with a gap, this method's works of separation did worse than predicting no change. They are those of ideal, clean faces, and can be many times the measured ones, above all on diamond, SiC and nitrides.", "warnings": ["VH₂ is taken to have no magnetic order, and so has no spin here, whether or not r²SCAN would give it a moment.", "Nothing tests how far the two crystals would react in time, or whether this interface could be grown. Other faces, endings or oxygen contents can give very different values."], "caution": "Some of these results are doubtful; see the notes after them.", "substrate": {"formula": "AgCuS", "space_group": "Cmcm", "lattice_lengths_A": [3.934, 6.718, 8.112], "face": "(001)", "cells_in_the_ending": 4, "outer_planes_before_relaxing": "S, Ag₄ at 2.0 Å", "on_the_relaxed_bare_face": "each element's outermost atom lies at a depth of 0.0 Å for S, 1.7 Å for Ag and 3.9 Å for Cu", "hse06_gap_eV": 1.13, "r2scan_rvv10_gap_without_spin_orbit_coupling_eV": 0.47, "spin_orbit_coupling_included": true, "bare_ionisation_energy_eV": 5.54, "bare_electron_affinity_eV": 4.41}, "film": {"formula": "VH2", "space_group": "Fm-3m", "lattice_lengths_A": [4.182, 4.182, 4.182], "face": "(111)", "cells_in_the_ending": 1, "outer_planes_before_relaxing": "H, V at 0.6 Å, H at 1.2 Å, H at 2.4 Å", "on_the_relaxed_bare_face": "each element's outermost atom lies at a depth of 0.0 Å for H and 0.8 Å for V", "note": "The lattice lengths are the unstrained crystal's, and the bare levels the strained film's.", "bare_work_function_eV": 4.54}, "fit": "7 cells of VH₂(111) on 4 of AgCuS(001), with [3-1-2] along [1-10], in 52.9 Å² and 156 atoms; the film is strained by +0.6% and −0.8% in the plane and +0.1% along its normal", "values": {"electron_barrier_eV": 0.77, "hole_barrier_eV": 0.36, "work_of_separation_J_per_m2": 1.55, "shortest_distance_across_A": 2.22, "interface_dipole_eV": -0.64}, "standard_errors": {"electron_barrier_eV": 0.2, "hole_barrier_eV": 0.2, "interface_dipole_eV": 0.2}, "definitions": {"electron_barrier_eV": "The substrate's conduction edge less the Fermi level.", "hole_barrier_eV": "The Fermi level less the substrate's valence edge.", "work_of_separation_J_per_m2": "The energy to part the interface into two relaxed slabs, with the film still strained.", "shortest_distance_across_A": "The shortest distance between an atom of the substrate and one of the film.", "interface_dipole_eV": "How far joining raises the film's levels against the substrate's, from where a common vacuum level puts them.", "standard_errors": "Rough allowances for tied endings, a field in a slab, charge in r²SCAN's bands or a semimetal's gap on the k-mesh. They aren't statistical, and leave out the method's own error."}, "search": ["the learned potential PET-MAD, with D3's dispersion, relaxed 64 placings of 3 pairs of endings, and has a work of separation of 1.78 J/m² for this one", "AgCuS(001) is made neutral by a partly filled outer plane, and ends, before relaxing and in 4 cells of its face, in S, Ag₄ at 2.0 Å", "VH₂ ends, before relaxing and in one cell of its face, in H, V at 0.6 Å, H at 1.2 Å, H at 2.4 Å"], "other_endings": ["in the same DFT with AgCuS ending in Cu₂S₂, Ag₄ at 2.0 Å, which ranks 0.26 J/m² behind: electron barrier 0.86 eV, hole barrier 0.27 eV, dipole −0.66 eV and work of separation 1.23 J/m², with a bare ionisation energy of 5.48 eV for AgCuS and H–Cu nearest across (its joined cell's furthest atom, of Cu, moved 2.72 Å; less sure, for charge in r²SCAN's own bands, states deep in a bare slab's gap, a rearranged joined cell, a rearranged bare slab and the start of a reaction or of mixing)", "in the same DFT with AgCuS ending in Cu₄S₃, Ag₄ at 2.0 Å, which ranks 0.35 J/m² behind: electron barrier 0.81 eV, hole barrier 0.32 eV, dipole −0.34 eV and work of separation 1.19 J/m², with a bare ionisation energy of 5.20 eV for AgCuS and H–Cu nearest across (its joined cell's furthest atom, of Ag, moved 2.11 Å; less sure, for charge in r²SCAN's own bands, states deep in a bare slab's gap, a rearranged joined cell, a rearranged bare slab and the start of a reaction or of mixing)"], "bonding": "shortest distance across 2.22 Å (H–S, the film's atom first); contacts within 1.17 times their covalent radii and 0.7 Å of both atoms' shortest: V–S 5.7 per nm² at 2.42–2.45 Å, V–Ag 20.8 per nm² at 2.83–3.02 Å", "structure": {"cell_A": [[7.785, 0.0, 0.0], [-3.81, 6.79, 0.0], [0.0, 0.0, 46.08]], "symbols": "Cu S Cu S Cu S Cu Ag Ag Ag Ag Cu S Cu S Cu S Cu S Ag Ag Ag Ag Cu S Cu S Cu S Cu S Ag Ag Ag Ag Cu S Cu S Cu S Cu S Ag Ag Ag Ag Cu S Cu S Cu S Cu S Ag Ag Ag Ag Cu S Cu S Cu S Cu S Ag Ag Ag Ag S H V H H V H H V H H V H H V H H V H H V H H V H H V H H V H H V H H V H H V H H V H H V H H V H H V H H V H H V H H V H H V H H V H H V H H V H H V H H V H H V H H V H", "substrate_atoms": 72, "positions_from_the_learned_potential_A": [[2.59, 5.33, 7.25], [0.77, 6.33, 6.7], [4.03, 1.54, 7.2], [2.72, 3.16, 6.76], [-1.25, 5.89, 7.24], [-3.28, 6.32, 6.76], [1.42, 1.47, 7.05], [7.48, 0.45, 8.86], [4.67, 4.07, 8.51], [0.59, 6.5, 9.2], [1.48, 3.44, 8.87], [2.44, 5.42, 10.98], [4.44, 4.25, 10.98], [4.43, 2.03, 10.91], [6.41, 0.89, 11.0], [-1.41, 5.33, 10.9], [0.55, 4.16, 10.99], [0.66, 1.89, 10.96], [2.59, 0.76, 10.9], [0.0, 0.0, 12.87], [-1.9, 3.39, 12.87], [0.08, 6.79, 12.87], [1.99, 3.39, 12.87], [3.22, 4.95, 14.89], [1.26, 6.1, 14.89], [5.12, 1.56, 14.89], [3.16, 2.71, 14.89], [-0.67, 4.95, 14.89], [-2.63, 6.1, 14.89], [1.23, 1.56, 14.89], [-0.73, 2.71, 14.89], [0.0, 0.0, 16.92], [-1.9, 3.39, 16.92], [0.08, 6.79, 16.92], [1.99, 3.39, 16.92], [2.74, 5.23, 18.95], [4.71, 4.08, 18.95], [4.65, 1.84, 18.95], [6.61, 0.69, 18.95], [-1.15, 5.23, 18.95], [0.81, 4.08, 18.95], [0.76, 1.84, 18.95], [2.72, 0.69, 18.95], [0.0, 0.0, 20.98], [-1.9, 3.39, 20.98], [0.08, 6.79, 20.98], [1.99, 3.39, 20.98], [3.22, 4.95, 23.01], [1.26, 6.1, 23.01], [5.12, 1.56, 23.01], [3.16, 2.71, 23.01], [-0.67, 4.95, 23.01], [-2.63, 6.1, 23.01], [1.23, 1.56, 23.01], [-0.73, 2.71, 23.01], [7.68, 0.05, 24.99], [5.83, 3.48, 25.01], [3.8, 0.03, 25.06], [2.0, 3.33, 25.08], [2.24, 5.49, 26.81], [4.28, 4.44, 26.8], [4.21, 2.2, 26.75], [6.19, 0.97, 26.78], [-1.51, 5.46, 26.9], [0.37, 4.22, 26.8], [0.41, 1.96, 26.92], [2.38, 0.89, 27.04], [6.65, 0.17, 29.14], [3.42, 4.05, 29.13], [3.72, 1.05, 29.17], [0.66, 4.98, 29.17], [-1.6, 3.08, 29.67], [0.6, 5.04, 39.38], [1.18, 6.65, 38.61], [2.27, 5.35, 38.08], [1.18, 6.65, 36.87], [2.28, 5.35, 36.26], [0.61, 5.02, 35.67], [2.28, 5.35, 34.47], [0.6, 5.02, 33.86], [1.17, 6.63, 33.27], [0.59, 4.97, 32.09], [1.13, 6.58, 31.48], [2.28, 5.33, 30.87], [3.37, 4.07, 39.38], [3.94, 5.68, 38.61], [5.04, 4.38, 38.08], [3.95, 5.68, 36.87], [5.05, 4.38, 36.26], [3.37, 4.05, 35.67], [5.05, 4.38, 34.46], [3.38, 4.05, 33.86], [3.95, 5.67, 33.28], [3.44, 4.06, 32.09], [3.92, 5.72, 31.51], [4.98, 4.52, 30.9], [1.12, 2.13, 39.38], [1.7, 3.74, 38.61], [2.79, 2.44, 38.08], [1.7, 3.74, 36.87], [2.8, 2.44, 36.26], [1.13, 2.11, 35.67], [2.8, 2.44, 34.46], [1.12, 2.11, 33.86], [1.71, 3.72, 33.3], [1.13, 2.11, 32.07], [1.78, 3.72, 31.53], [2.77, 2.4, 30.76], [-1.65, 3.1, 39.38], [-1.07, 4.71, 38.61], [0.03, 3.41, 38.08], [-1.07, 4.71, 36.87], [0.03, 3.41, 36.26], [-1.64, 3.08, 35.67], [0.03, 3.41, 34.46], [-1.65, 3.08, 33.85], [-1.07, 4.69, 33.25], [-1.65, 3.07, 32.12], [-1.08, 4.65, 31.42], [0.21, 3.38, 30.93], [3.89, 1.16, 39.38], [4.46, 2.77, 38.61], [5.56, 1.47, 38.08], [4.47, 2.77, 36.87], [5.57, 1.47, 36.26], [3.89, 1.14, 35.67], [5.56, 1.47, 34.46], [3.9, 1.14, 33.85], [4.47, 2.74, 33.23], [3.88, 1.15, 32.07], [4.49, 2.75, 31.37], [5.51, 1.33, 30.96], [-2.17, 6.01, 39.38], [2.22, 0.83, 38.61], [-0.5, 6.32, 38.08], [2.22, 0.83, 36.87], [-0.49, 6.32, 36.26], [-2.16, 5.99, 35.67], [-0.49, 6.32, 34.46], [-2.17, 5.99, 33.86], [2.22, 0.81, 33.29], [-2.17, 5.98, 32.06], [2.21, 0.8, 31.53], [-0.56, 6.28, 30.76], [6.66, 0.19, 39.38], [-0.55, 1.8, 38.61], [0.55, 0.5, 38.08], [-0.55, 1.8, 36.87], [0.55, 0.5, 36.26], [6.66, 0.17, 35.67], [0.55, 0.5, 34.46], [6.66, 0.18, 33.85], [-0.54, 1.78, 33.25], [6.61, 0.21, 32.08], [-0.55, 1.8, 31.41], [0.57, 0.5, 30.69]], "relaxed_positions_A": [[2.59, 5.33, 7.25], [0.77, 6.33, 6.7], [4.03, 1.54, 7.2], [2.72, 3.16, 6.76], [-1.25, 5.89, 7.24], [-3.28, 6.32, 6.76], [1.42, 1.47, 7.05], [7.48, 0.45, 8.86], [4.67, 4.07, 8.51], [0.59, 6.5, 9.2], [1.48, 3.44, 8.87], [2.44, 5.42, 10.98], [4.44, 4.25, 10.98], [4.43, 2.03, 10.91], [6.41, 0.89, 11.0], [-1.41, 5.33, 10.9], [0.55, 4.16, 10.99], [0.66, 1.89, 10.96], [2.59, 0.76, 10.9], [0.0, 0.0, 12.87], [-1.9, 3.39, 12.87], [0.08, 6.79, 12.87], [1.99, 3.39, 12.87], [3.22, 4.95, 14.89], [1.26, 6.1, 14.89], [5.12, 1.56, 14.89], [3.16, 2.71, 14.89], [-0.67, 4.95, 14.89], [-2.63, 6.1, 14.89], [1.23, 1.56, 14.89], [-0.73, 2.71, 14.89], [0.0, 0.0, 16.92], [-1.9, 3.39, 16.92], [0.08, 6.79, 16.92], [1.99, 3.39, 16.92], [2.74, 5.23, 18.95], [4.71, 4.08, 18.95], [4.65, 1.84, 18.95], [6.61, 0.69, 18.95], [-1.15, 5.23, 18.95], [0.81, 4.08, 18.95], [0.76, 1.84, 18.95], [2.72, 0.69, 18.95], [0.0, 0.0, 20.98], [-1.9, 3.39, 20.98], [0.08, 6.79, 20.98], [1.99, 3.39, 20.98], [3.22, 4.95, 23.01], [1.26, 6.1, 23.01], [5.12, 1.56, 23.01], [3.16, 2.71, 23.01], [-0.67, 4.95, 23.01], [-2.63, 6.1, 23.01], [1.23, 1.56, 23.01], [-0.73, 2.71, 23.01], [7.72, 0.02, 25.02], [5.88, 3.45, 25.04], [3.81, 0.04, 25.06], [2.06, 3.32, 25.11], [2.23, 5.49, 26.85], [4.3, 4.43, 26.8], [4.22, 2.2, 26.78], [6.19, 0.96, 26.77], [-1.47, 5.42, 26.9], [0.41, 4.17, 26.8], [0.43, 1.91, 26.93], [2.4, 0.87, 27.05], [6.69, 0.17, 29.14], [3.39, 4.04, 29.13], [3.73, 1.03, 29.19], [0.64, 5.0, 29.16], [-1.58, 3.08, 29.68], [0.59, 5.02, 39.43], [1.17, 6.64, 38.66], [2.27, 5.33, 38.13], [1.18, 6.64, 36.92], [2.27, 5.34, 36.31], [0.6, 5.01, 35.72], [2.27, 5.34, 34.51], [0.6, 5.02, 33.91], [1.17, 6.62, 33.3], [0.6, 4.96, 32.11], [1.11, 6.57, 31.51], [2.29, 5.34, 30.92], [3.36, 4.05, 39.43], [3.94, 5.67, 38.66], [5.04, 4.36, 38.13], [3.94, 5.67, 36.92], [5.04, 4.37, 36.31], [3.37, 4.04, 35.72], [5.05, 4.37, 34.5], [3.37, 4.04, 33.9], [3.94, 5.66, 33.32], [3.47, 4.09, 32.1], [3.93, 5.77, 31.55], [4.99, 4.56, 30.87], [1.11, 2.11, 39.43], [1.69, 3.73, 38.66], [2.79, 2.42, 38.13], [1.7, 3.73, 36.92], [2.79, 2.43, 36.31], [1.12, 2.1, 35.72], [2.8, 2.43, 34.51], [1.12, 2.11, 33.9], [1.7, 3.72, 33.34], [1.13, 2.12, 32.1], [1.81, 3.72, 31.58], [2.76, 2.4, 30.76], [-1.66, 3.08, 39.43], [-1.08, 4.7, 38.66], [0.02, 3.39, 38.13], [-1.07, 4.7, 36.92], [0.03, 3.4, 36.31], [-1.65, 3.07, 35.72], [0.02, 3.4, 34.5], [-1.65, 3.07, 33.88], [-1.07, 4.68, 33.28], [-1.65, 3.06, 32.14], [-1.07, 4.63, 31.46], [0.25, 3.35, 30.92], [3.88, 1.14, 39.43], [4.46, 2.76, 38.66], [5.56, 1.45, 38.13], [4.46, 2.76, 36.92], [5.56, 1.46, 36.31], [3.89, 1.13, 35.72], [5.56, 1.47, 34.49], [3.89, 1.14, 33.9], [4.47, 2.74, 33.25], [3.88, 1.16, 32.09], [4.49, 2.77, 31.4], [5.51, 1.33, 30.97], [-2.18, 5.99, 39.43], [2.21, 0.82, 38.66], [-0.5, 6.3, 38.13], [2.22, 0.82, 36.92], [-0.49, 6.31, 36.31], [-2.17, 5.98, 35.72], [-0.5, 6.32, 34.51], [-2.17, 5.99, 33.9], [2.22, 0.8, 33.32], [-2.15, 5.97, 32.09], [2.2, 0.8, 31.57], [-0.57, 6.27, 30.78], [6.65, 0.17, 39.43], [-0.56, 1.79, 38.66], [0.54, 0.48, 38.13], [-0.55, 1.79, 36.92], [0.55, 0.49, 36.31], [6.66, 0.16, 35.72], [0.54, 0.5, 34.51], [6.66, 0.16, 33.9], [-0.55, 1.77, 33.27], [6.6, 0.22, 32.1], [-0.54, 1.78, 31.45], [0.59, 0.5, 30.65]], "largest_force_eV_per_A": 0.033}, "notes_on_the_results": {"warnings": ["Alone, the slab of AgCuS has states deep in its gap, as a face that isn't fully reconstructed does. Its bare levels, the dipole and the work may therefore be far from a real surface's, and so may the line-up where the crystals hardly bond.", "The Fermi level has reached r²SCAN's own valence band, whose carriers hold it back, so the barriers are less sure. The edges are read just behind the relaxed atoms.", "The joined cell has rearranged, moving an atom of Ag in AgCuS by 2.6 Å, and another search could end elsewhere.", "Alone, the slab of AgCuS has rearranged, moving an atom of Ag by 1.9 Å. Its bare levels are that slab's, and the work is measured against it."]}, "run_times": ["structure search with the learned potential PET-MAD and D3 (156 atoms): 807 s on 16 vCPUs (AMD EPYC).", "r²SCAN+rVV10 potentials and edges of a bulk crystal in our DFT code (6 atoms): 9 s on 16 vCPUs (AMD EPYC).", "HSE06 band edges of a bulk crystal in our DFT code (6 atoms): 13 s on 16 vCPUs (AMD EPYC).", "r²SCAN+rVV10 relaxation of a slab in our DFT code, 7 runs (72 to 156 atoms): 143 to 1,242 s each on 16 vCPUs (AMD EPYC, Intel Xeon).", "r²SCAN+rVV10 single point of a slab in our DFT code, 3 runs (156 atoms): 466 to 543 s each on 60 vCPUs (Intel Xeon).", "r²SCAN+rVV10 single point of a slab in our DFT code, 4 runs (72 to 84 atoms): 119 to 164 s each on 16 vCPUs (AMD EPYC, Intel Xeon)."]}